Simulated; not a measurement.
{"series": "Sb clusters on α-cristobalite SiO₂(101) with 2.4 OSiMe₃ and 2.4 OH per nm²", "what_changes": "the number of atoms", "about": "These values are gathered from the members' own records, and the series may have further members that aren't given here. A pair of members is compared in the methods that have both. The methods disagree on it if two put it in opposite orders, each by more than any stated margin, and it's otherwise too close to tell if one is within that margin. Signs are counted likewise. A percentage is null where the mean size is within the margin. Agreement between methods doesn't show that they're right.", "quantities": [{"quantity": "heaped less flat, for the whole cluster (positive if flat is lower), in eV", "methods_and_checks": ["Slab DFT in our DFT code, on the lowest flat and heaped clusters that a search with learned potentials and DFT found. Each semilocal method relaxed those, and any hybrid's or VASP's values are single points. A positive binding is a gain. One that breaks or much stretches a bond of the slab counts as reacted, and is used only where no other was found, or where most clusters react. A cluster is heaped if an atom sits on top of others, or stands over 1.2 Å above one and clearly further from the slab, so an upright one counts. Any other is called flat, and can be tilted, puckered or even three-dimensional. Either may be a saddle. This method missed our own marks against measurements. In r²SCAN+rVV10, dimers' binding on metals had a median error of 47% (0.09 eV; always guessing the measured median gives 34%), too strong in 6 of 14, with the right sign in 10 of 11 changes over 0.1 eV. Lone atoms' binding, nearly all on metals, had a median error of 26% (0.53 eV; always guessing the measured median gives 15%), too strong in 21 of 26, with the right sign in 48 of 62 changes over 0.1 eV. Whether the flat cluster of six is the lower gave the observed wetting in 50 of 59 pairs, and wrongly said 'wets' in 9 and 'does not wet' in 0, while guessing that metals alone are wetted gets 50. No nitride, silica or passivated face was among these. The search can miss a form's lowest cluster, and the slab, its mesh or a sheet's cell can be too small. A search of twice the effort from another seed, on 25 random pairs whose surface mostly stays intact, ended over 0.1 eV lower for 8 of 129 structures and as much higher for 1 (by at most 1.2 eV, or 11% of that one's binding against free atoms). It found 6 forms that the first hadn't, and missed 3. With a denser mesh (and a metal one layer thicker) or a wider sheet, the binding per atom of 12 clusters of four against free atoms moved by at most 0.09 eV (2%). Heaped less flat moved by at most 0.11 eV (10% of its mean size), but for one case whose new search missed the lowest heap, by 2.0 eV."], "members": [{"member": "2 atoms", "note": "Its heaped form reaches 3.1 Å deeper than the flat one, into the surface or a hollow of it, and so isn't a mound on top. Its own record lists doubts.", "r²SCAN+rVV10": -0.08, "PBEsol": 0.0, "rev-vdW-DF2": -0.03, "HSE06+D3(BJ)": -0.15}, {"member": "3 atoms", "note": "Its flat form's atoms differ in height by 1.6 Å, so that form isn't a level layer. Its heaped form reaches 2.2 Å deeper than the flat one, into the surface or a hollow of it, and so isn't a mound on top. Its own record lists doubts.", "r²SCAN+rVV10": -0.11, "PBEsol": 0.02, "rev-vdW-DF2": -0.08}, {"member": "4 atoms", "note": "Its flat form's atoms differ in height by 1.6 Å, so that form isn't a level layer. Its own record lists doubts.", "r²SCAN+rVV10": -1.76, "PBEsol": -1.97, "rev-vdW-DF2": -1.81, "HSE06+D3(BJ)": -1.84}, {"member": "5 atoms", "note": "Its flat form's atoms differ in height by 1.4 Å, so that form isn't a level layer. Its heaped form reaches 2.9 Å deeper than the flat one, into the surface or a hollow of it, and so isn't a mound on top. Its own record lists doubts.", "r²SCAN+rVV10": -1.42, "PBEsol": -1.19, "rev-vdW-DF2": -1.18}, {"member": "6 atoms", "note": "Its flat form's atoms differ in height by 2.2 Å, so that form isn't a level layer. Its heaped form reaches 1.8 Å deeper than the flat one, into the surface or a hollow of it, and so isn't a mound on top. Its own record lists doubts.", "r²SCAN+rVV10": -2.18, "PBEsol": -1.99, "rev-vdW-DF2": -1.92, "HSE06+D3(BJ)": -2.44}], "agreement": {"margin": 0.05, "all methods": {"on_each_member's_sign": {"agree": 3, "disagree": 0, "too_close_to_tell": 2}, "on_each_pair's_order": {"agree": 8, "disagree": 0, "too_close_to_tell": 2}}, "PBEsol against r²SCAN+rVV10": {"on_each_member's_sign": {"agree": 3, "disagree": 0, "too_close_to_tell": 2}, "on_each_pair's_order": {"agree": 8, "disagree": 0, "too_close_to_tell": 2}, "mean_difference": 0.084, "mean_absolute_difference_as_percent_of_the_mean_size": 15.1, "mean_absolute_difference_in_changes_between_members_as_percent_of_their_mean_size": 16.9}, "rev-vdW-DF2 against r²SCAN+rVV10": {"on_each_member's_sign": {"agree": 4, "disagree": 0, "too_close_to_tell": 1}, "on_each_pair's_order": {"agree": 9, "disagree": 0, "too_close_to_tell": 1}, "mean_difference": 0.106, "mean_absolute_difference_as_percent_of_the_mean_size": 11.4, "mean_absolute_difference_in_changes_between_members_as_percent_of_their_mean_size": 14.2}, "HSE06+D3(BJ) against r²SCAN+rVV10": {"on_each_member's_sign": {"agree": 3, "disagree": 0}, "on_each_pair's_order": {"agree": 3, "disagree": 0}, "mean_difference": -0.137, "mean_absolute_difference_as_percent_of_the_mean_size": 10.2, "mean_absolute_difference_in_changes_between_members_as_percent_of_their_mean_size": 9.0}}}, {"quantity": "binding of the last atom, against a lone adatom, in eV", "methods_and_checks": ["Slab DFT in our DFT code, on the lowest flat and heaped clusters that a search with learned potentials and DFT found. Each semilocal method relaxed those, and any hybrid's or VASP's values are single points. A positive binding is a gain. One that breaks or much stretches a bond of the slab counts as reacted, and is used only where no other was found, or where most clusters react. A cluster is heaped if an atom sits on top of others, or stands over 1.2 Å above one and clearly further from the slab, so an upright one counts. Any other is called flat, and can be tilted, puckered or even three-dimensional. Either may be a saddle. This method missed our own marks against measurements. In r²SCAN+rVV10, dimers' binding on metals had a median error of 47% (0.09 eV; always guessing the measured median gives 34%), too strong in 6 of 14, with the right sign in 10 of 11 changes over 0.1 eV. Lone atoms' binding, nearly all on metals, had a median error of 26% (0.53 eV; always guessing the measured median gives 15%), too strong in 21 of 26, with the right sign in 48 of 62 changes over 0.1 eV. Whether the flat cluster of six is the lower gave the observed wetting in 50 of 59 pairs, and wrongly said 'wets' in 9 and 'does not wet' in 0, while guessing that metals alone are wetted gets 50. No nitride, silica or passivated face was among these. The search can miss a form's lowest cluster, and the slab, its mesh or a sheet's cell can be too small. A search of twice the effort from another seed, on 25 random pairs whose surface mostly stays intact, ended over 0.1 eV lower for 8 of 129 structures and as much higher for 1 (by at most 1.2 eV, or 11% of that one's binding against free atoms). It found 6 forms that the first hadn't, and missed 3. With a denser mesh (and a metal one layer thicker) or a wider sheet, the binding per atom of 12 clusters of four against free atoms moved by at most 0.09 eV (2%). Heaped less flat moved by at most 0.11 eV (10% of its mean size), but for one case whose new search missed the lowest heap, by 2.0 eV."], "members": [{"member": "2 atoms", "note": "In r²SCAN+rVV10 the lone adatom has sunk into the surface, while 1 of the 2 atoms of the cluster that the energies use lies over 1.5 Å higher. So its bindings against lone adatoms include the cost of bringing those up, and don't say how atoms bind when they meet on top of the surface. Its heaped form reaches 3.1 Å deeper than the flat one, into the surface or a hollow of it, and so isn't a mound on top. Its own record lists doubts.", "r²SCAN+rVV10": 2.68, "PBEsol": 3.54, "rev-vdW-DF2": 3.12, "HSE06+D3(BJ)": 2.57}, {"member": "3 atoms", "note": "In r²SCAN+rVV10 the lone adatom has sunk into the surface, while 2 of the 3 atoms of the cluster that the energies use lie over 1.5 Å higher. So its bindings against lone adatoms include the cost of bringing those up, and don't say how atoms bind when they meet on top of the surface. Its flat form's atoms differ in height by 1.6 Å, so that form isn't a level layer. Its heaped form reaches 2.2 Å deeper than the flat one, into the surface or a hollow of it, and so isn't a mound on top. Its own record lists doubts.", "r²SCAN+rVV10": 2.26, "PBEsol": 2.63, "rev-vdW-DF2": 2.25}, {"member": "5 atoms", "note": "In r²SCAN+rVV10 the lone adatom has sunk into the surface, while 4 of the 5 atoms of the cluster that the energies use lie over 1.5 Å higher. So its bindings against lone adatoms include the cost of bringing those up, and don't say how atoms bind when they meet on top of the surface. Its flat form's atoms differ in height by 1.4 Å, so that form isn't a level layer. Its heaped form reaches 2.9 Å deeper than the flat one, into the surface or a hollow of it, and so isn't a mound on top. Its own record lists doubts.", "r²SCAN+rVV10": 1.5, "PBEsol": 1.81, "rev-vdW-DF2": 1.6}, {"member": "6 atoms", "note": "In r²SCAN+rVV10 the lone adatom has sunk into the surface, while 5 of the 6 atoms of the cluster that the energies use lie over 1.5 Å higher. So its bindings against lone adatoms include the cost of bringing those up, and don't say how atoms bind when they meet on top of the surface. Its flat form's atoms differ in height by 2.2 Å, so that form isn't a level layer. Its heaped form reaches 1.8 Å deeper than the flat one, into the surface or a hollow of it, and so isn't a mound on top. Its own record lists doubts.", "r²SCAN+rVV10": 2.46, "PBEsol": 3.15, "rev-vdW-DF2": 2.67}], "agreement": {"margin": 0.05, "all methods": {"on_each_member's_sign": {"agree": 4, "disagree": 0}, "on_each_pair's_order": {"agree": 6, "disagree": 0}}, "PBEsol against r²SCAN+rVV10": {"on_each_member's_sign": {"agree": 4, "disagree": 0}, "on_each_pair's_order": {"agree": 6, "disagree": 0}, "mean_difference": 0.557, "mean_absolute_difference_as_percent_of_the_mean_size": 25.1, "mean_absolute_difference_in_changes_between_members_as_percent_of_their_mean_size": 52.7}, "rev-vdW-DF2 against r²SCAN+rVV10": {"on_each_member's_sign": {"agree": 4, "disagree": 0}, "on_each_pair's_order": {"agree": 6, "disagree": 0}, "mean_difference": 0.185, "mean_absolute_difference_as_percent_of_the_mean_size": 8.5, "mean_absolute_difference_in_changes_between_members_as_percent_of_their_mean_size": 39.0}}}]}